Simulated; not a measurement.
{"material": "R-3 MnTiO₃(01-12) on Cm AlGa₃N₄(010) [wurtzite (11-20)]", "family": "junctions of semiconductors and insulators", "design": {"substrate": "AlGa3N4", "film": "MnTiO3", "fit": 1}, "method": "One abrupt interface between two stoichiometric slabs in vacuum, at 0 K, with the film strained to the substrate. Indices are on the axes of each space group's standard setting. Each crystal was relaxed beforehand in r²SCAN+rVV10 in VASP. The learned potential PET-MAD ranked its faces and endings, and with D3 chose the arrangement, and but for magnetic metals and some other magnets set the film's thinning and inner displacements and each slab's far face, which DFT holds as they are. r²SCAN+rVV10 in our DFT code (PAW, 480 eV, dipole correction) relaxed up to 6 Å on each side of the interface, and the same atoms of each slab alone, for up to three pairs of endings. The values are those of the pair with the highest work of separation less the cost of its two cuts, which is the potential's less what the bare slabs gain in DFT. Band edges are those of the unstrained bulk crystals in HSE06, plus any spin–orbit shift from r²SCAN in VASP, lined up by the atoms' potentials in each slab's middle, and followed to the interface along any field there.", "check_against_measurements": {"summary": "The valence offsets were compared with published measurements on 103 pairs, whatever face was measured, and the conduction offsets on 40, many of them derived from measured gaps. They were 0.91 and 0.93 eV off (root mean square). Half of the valence offsets were within 0.38 eV, but 19 missed by over 1 eV, and the worst by 3.9 eV. Sorted afterwards, those with a face that is said to be made neutral by a partly filled plane, or with a warning of a field, did no better than predicting no change, and those with a gap of over 6 eV were about 1.2 eV off. The work and the dipole are unchecked. About a fifth of the library was added after this comparison: most of its magnets, ordered alloys and semimetals, every crystal of over 24 atoms, and those with Pr, Nd or a noble gas.", "properties": {"valence offset": {"bar": "missed, with a mean error in a change of 0.92 eV, against a bar of 0.35 and 1.76 for predicting no change", "least_change_taken_as_resolved": "0.95 eV"}, "conduction offset": {"bar": "missed, with a mean error in a change of 0.70 eV, against a bar of 0.35 and 1.42 for predicting no change", "least_change_taken_as_resolved": "0.95 eV"}}}, "known_limit": "Our DFT code often warns that a k-mesh, which is shifted off Γ, lacks the crystal's symmetry. For 107 bulk crystals with that warning, the HSE06 gaps were within 0.1 eV of VASP's. Its effect on the slabs is untested.", "warnings": ["HSE06 can miss a magnet's gap by over 1 eV. It makes those of iron(III)'s and chromium(III)'s oxides too wide, and those of manganese(II)'s compounds too narrow.", "AlGa₃N₄ is a small ordered cell, which stands for a crystal whose mixed atoms are usually disordered. Its gap and band edges may differ from a random one's by a few tenths of an eV.", "Nothing tests how far the two crystals would react in time, or whether this interface could be grown. Other faces, endings or oxygen contents can give very different values."], "substrate": {"formula": "AlGa3N4", "space_group": "Cm", "lattice_lengths_A": [11.642, 3.161, 5.475], "face": "(010)", "cells_in_the_ending": 1, "outer_planes_before_relaxing": "AlGa₃N₄, AlGa₃N₄ at 1.6 Å", "on_the_relaxed_bare_face": "each element's outermost atom lies at a depth of 0.0 Å for N, 0.2 Å for Ga and 0.3 Å for Al", "hse06_gap_eV": 3.73, "r2scan_rvv10_gap_without_spin_orbit_coupling_eV": 2.87, "spin_orbit_coupling_included": true, "bare_ionisation_energy_eV": 6.68, "bare_electron_affinity_eV": 2.95}, "film": {"formula": "MnTiO3", "space_group": "R-3", "lattice_lengths_A": [5.113, 5.113, 14.144], "face": "(01-12)", "cells_in_the_ending": 1, "outer_planes_before_relaxing": "O₂, MnTi at 0.4 Å, O₂ at 1.2 Å, MnTiO at 2.1 Å", "on_the_relaxed_bare_face": "each element's outermost atom lies at a depth of 0.0 Å for O, 0.4 Å for Mn and 0.6 Å for Ti", "space_group_note": "The group is that without the spins. The cell was relaxed in a magnetic order of lower symmetry.", "note": "The lattice lengths are the unstrained crystal's, and the bare levels the strained film's.", "hse06_gap_eV": 3.36, "r2scan_rvv10_gap_without_spin_orbit_coupling_eV": 1.86, "spin_orbit_coupling_included": false, "bare_ionisation_energy_eV": 6.02, "bare_electron_affinity_eV": 2.67}, "fit": "2 cells of MnTiO₃(01-12) on 1 of AlGa₃N₄(010), with [01-1-1] along [001], in 56.3 Å² and 196 atoms; the film is strained by +0.5% and −1.6% in the plane and +0.5% along its normal", "values": {"valence_offset_eV": 0.26, "conduction_offset_eV": -0.12, "work_of_separation_J_per_m2": 2.75, "shortest_distance_across_A": 1.83, "interface_dipole_eV": -0.41, "alignment": "between types I and II, as the two conduction edges are nearly level"}, "standard_errors": {}, "definitions": {"valence_offset_eV": "The film's valence edge less the substrate's.", "conduction_offset_eV": "The film's conduction edge less the substrate's.", "work_of_separation_J_per_m2": "The energy to part the interface into two relaxed slabs, with the film still strained.", "shortest_distance_across_A": "The shortest distance between an atom of the substrate and one of the film.", "interface_dipole_eV": "How far joining raises the film's levels against the substrate's, from where a common vacuum level puts them."}, "search": ["the learned potential PET-MAD, with D3's dispersion, relaxed 32 placings, and has a work of separation of 2.73 J/m² for this one", "AlGa₃N₄ ends, before relaxing and in one cell of its face, in AlGa₃N₄, AlGa₃N₄ at 1.6 Å", "MnTiO₃ ends, before relaxing and in one cell of its face, in O₂, MnTi at 0.4 Å, O₂ at 1.2 Å, MnTiO at 2.1 Å", "AlGa₃N₄'s indices are on its ordered cell's axes, and its (010) is the (11-20) face of its parent wurtzite", "the potential has no spin, and was given Mg in place of Mn"], "other_endings": [], "bonding": "shortest distance across 1.83 Å (O–Al, the film's atom first); contacts within 1.17 times their covalent radii and 0.7 Å of both atoms' shortest: O–Al 1.8 per nm² at 1.83 Å, O–Ga 5.3 per nm² at 1.88–1.95 Å, Ti–N 3.6 per nm² at 2.02–2.03 Å, Mn–N 3.6 per nm² at 2.06–2.08 Å", "magnetism": ["bulk MnTiO₃ is antiferromagnetic, with 4.4 µB on Mn, which came lowest from 8 collinear starts in VASP's r²SCAN before it was relaxed, though another nearly ties with it; longer and non-collinear orders weren't tried, and the real crystal's may differ", "in our DFT code's spheres, which differ from VASP's, its magnetic atoms nearest the interface have 3.9 to 4.0 µB on Mn, against 3.9 µB on Mn at the bare face; inside the slab they have 4.0 µB on Mn", "MnTiO₃'s cells are counted as magnetic ones, and its slab's moments needn't cancel", "with spins started as in the bulk, the joined cell has 0.0 µB, and its parts 0.0"], "moments_of_the_structures_atoms_bohr_magnetons": [-0.0, -0.0, -0.0, -0.0, 0.0, -0.0, -0.0, -0.0, -0.0, -0.0, -0.0, -0.0, 0.0, -0.0, 0.0, -0.0, 0.0, 0.0, 0.0, 0.0, 0.0, -0.0, 0.0, -0.0, 0.0, 0.0, 0.0, 0.0, 0.0, -0.0, 0.0, -0.0, 0.0, 0.0, 0.0, 0.0, 0.0, -0.0, 0.0, 0.0, -0.0, 0.0, -0.0, -0.0, 0.0, -0.0, 0.0, 0.0, 0.0, 0.0, 0.0, 0.0, 0.0, -0.0, 0.0, -0.0, 0.0, 0.0, 0.0, 0.0, 0.0, 0.0, 0.0, 0.0, 0.0, 0.0, 0.0, 0.0, 0.0, -0.0, 0.0, -0.0, -0.0, 0.0, -0.0, 0.0, 0.0, 0.0, 0.0, 0.0, -0.0, 0.0, -0.0, 0.0, 0.0, 0.0, 0.0, 0.0, 0.0, 0.0, 0.0, 0.0, 0.02, -0.0, 0.01, -0.0, 0.01, -0.01, -3.87, -0.09, 0.01, 0.01, -0.02, 3.95, 0.0, -0.02, 0.0, 0.0, -3.92, -0.02, -0.0, -0.0, 0.01, 3.99, -0.0, 0.0, -0.0, 0.0, -3.99, -0.03, 0.0, -0.0, 0.01, 3.99, -0.0, 0.0, -0.01, 0.0, -4.03, -0.02, 0.0, -0.0, 0.01, 4.01, -0.0, 0.0, -0.0, 0.01, -3.97, -0.01, 0.01, -0.01, 0.02, 3.96, 0.02, 0.01, 0.01, -0.01, -3.87, -0.09, 0.01, 0.01, -0.02, 3.95, 0.0, -0.02, 0.0, 0.0, -3.92, -0.02, -0.0, -0.0, 0.01, 3.99, -0.0, 0.0, -0.0, 0.0, -3.99, -0.03, 0.0, -0.0, 0.02, 3.99, -0.0, 0.0, -0.01, 0.0, -4.03, -0.02, 0.0, -0.0, 0.01, 4.01, -0.0, 0.0, -0.0, 0.01, -3.98, -0.02, 0.01, -0.0, 0.02, 3.94, 0.02, 0.01], "structure": {"cell_A": [[5.475, 0.0, 0.0], [0.001, 10.274, 0.0], [0.0, 0.0, 50.4]], "symbols": "Ga Ga Ga Al N N N N Ga Ga Ga Al N N N N Ga Ga Ga Al N N N N Ga Ga Ga Al N N N N Ga Ga Ga Al N N N N Ga Ga Ga Al N N N N Ga Ga Ga Al N N N N Ga Ga Ga Al N N N N Ga Ga Ga Al N N N N Ga Ga Ga Al N N N N Ga Ga Ga Al N N N N Ga Ga Ga Al N N N N O O Mn Ti O O Ti Mn O O O O Mn Ti O O Ti Mn O O O O Mn Ti O O Ti Mn O O O O Mn Ti O O Ti Mn O O O O Mn Ti O O Ti Mn O O O O Mn Ti O O Ti Mn O O O O Mn Ti O O Ti Mn O O O O Mn Ti O O Ti Mn O O O O Mn Ti O O Ti Mn O O O O Mn Ti O O Ti Mn O O", "substrate_atoms": 96, "positions_from_the_learned_potential_A": [[2.54, 5.03, 7.45], [1.08, 2.45, 7.46], [2.56, 10.17, 7.45], [1.09, 7.61, 7.48], [2.76, 3.22, 7.31], [0.88, 0.65, 7.2], [2.71, 8.36, 7.25], [0.9, 5.85, 7.24], [5.45, 0.0, 8.77], [3.67, 7.72, 8.78], [5.46, 5.15, 8.77], [3.66, 2.59, 8.8], [0.04, 8.32, 8.83], [3.65, 5.78, 8.81], [5.44, 3.2, 8.82], [3.65, 0.69, 8.81], [2.73, 5.14, 10.42], [0.92, 2.58, 10.42], [2.74, 0.01, 10.42], [0.92, 7.72, 10.42], [2.78, 3.17, 10.41], [0.9, 0.63, 10.39], [2.71, 8.34, 10.4], [0.91, 5.81, 10.39], [5.48, 10.27, 11.98], [3.65, 7.72, 11.98], [0.01, 5.16, 11.98], [3.65, 2.59, 11.98], [0.04, 8.31, 11.98], [3.65, 5.77, 11.98], [5.44, 3.21, 11.98], [3.66, 0.69, 11.98], [2.74, 5.14, 13.56], [0.91, 2.58, 13.56], [2.75, 0.02, 13.56], [0.92, 7.72, 13.56], [2.78, 3.17, 13.56], [0.91, 0.64, 13.56], [2.7, 8.34, 13.56], [0.92, 5.83, 13.56], [5.48, 10.27, 15.14], [3.65, 7.72, 15.14], [0.01, 5.16, 15.14], [3.65, 2.59, 15.14], [0.04, 8.31, 15.14], [3.65, 5.77, 15.14], [5.44, 3.21, 15.14], [3.66, 0.69, 15.14], [2.74, 5.14, 16.72], [0.91, 2.58, 16.72], [2.75, 0.02, 16.72], [0.92, 7.72, 16.72], [2.78, 3.17, 16.72], [0.91, 0.64, 16.72], [2.7, 8.34, 16.72], [0.92, 5.83, 16.72], [5.48, 10.27, 18.3], [3.65, 7.72, 18.3], [0.01, 5.16, 18.3], [3.65, 2.59, 18.3], [0.04, 8.31, 18.3], [3.65, 5.77, 18.3], [5.44, 3.21, 18.3], [3.66, 0.69, 18.3], [2.74, 5.14, 19.89], [0.92, 2.58, 19.87], [2.75, 0.02, 19.89], [0.92, 7.72, 19.87], [2.78, 3.18, 19.88], [0.91, 0.64, 19.88], [2.7, 8.35, 19.88], [0.92, 5.82, 19.88], [5.47, 10.27, 21.45], [3.66, 7.73, 21.45], [0.0, 5.15, 21.45], [3.66, 2.59, 21.46], [0.04, 8.31, 21.42], [3.65, 5.78, 21.48], [5.45, 3.2, 21.43], [3.65, 0.69, 21.48], [2.71, 5.15, 23.05], [0.93, 2.57, 23.02], [2.72, 0.04, 23.06], [0.91, 7.71, 23.0], [2.77, 3.2, 23.03], [0.9, 0.64, 23.04], [2.68, 8.37, 23.03], [0.91, 5.82, 23.04], [5.44, 10.21, 24.56], [3.7, 7.76, 24.52], [5.45, 5.07, 24.55], [3.71, 2.66, 24.57], [0.01, 8.29, 24.47], [3.59, 5.84, 24.67], [5.45, 3.15, 24.51], [3.59, 0.76, 24.67], [3.4, 3.66, 43.2], [0.74, 4.55, 43.1], [4.35, 5.35, 42.79], [1.76, 8.27, 42.68], [0.2, 6.97, 42.23], [2.77, 6.46, 42.09], [1.29, 5.61, 41.37], [4.17, 8.0, 41.35], [2.02, 3.8, 40.98], [4.83, 4.77, 40.88], [1.18, 6.21, 39.62], [3.94, 7.19, 39.48], [1.99, 8.06, 39.16], [4.7, 5.48, 39.19], [3.3, 4.53, 38.48], [0.38, 3.88, 38.39], [4.45, 8.04, 37.65], [1.71, 5.51, 37.62], [5.25, 6.34, 37.39], [2.52, 7.39, 37.19], [4.31, 3.59, 35.91], [1.59, 4.64, 35.71], [5.12, 5.47, 35.48], [2.38, 8.08, 35.45], [0.98, 7.1, 34.71], [3.54, 6.45, 34.62], [2.14, 5.47, 33.88], [4.88, 8.08, 33.85], [2.93, 3.77, 33.62], [0.21, 4.82, 33.42], [2.0, 6.16, 32.14], [4.75, 7.21, 31.94], [2.81, 8.03, 31.71], [0.07, 5.51, 31.68], [4.14, 4.49, 30.98], [1.22, 3.92, 30.88], [5.29, 8.07, 30.16], [2.55, 5.48, 30.17], [0.6, 6.38, 29.88], [3.34, 7.34, 29.78], [5.13, 3.64, 28.42], [2.46, 4.59, 28.33], [0.43, 5.54, 28.05], [3.18, 8.02, 28.06], [1.78, 7.06, 27.3], [4.3, 6.49, 27.25], [2.86, 5.43, 26.49], [0.26, 8.14, 26.54], [3.44, 3.61, 26.14], [0.99, 4.99, 26.15], [3.4, 8.79, 43.2], [0.74, 9.69, 43.1], [4.35, 0.22, 42.79], [1.76, 3.13, 42.68], [0.2, 1.84, 42.23], [2.77, 1.33, 42.09], [1.29, 0.47, 41.37], [4.17, 2.86, 41.35], [2.02, 8.93, 40.98], [4.83, 9.91, 40.88], [1.18, 1.08, 39.62], [3.93, 2.06, 39.48], [1.99, 2.92, 39.16], [4.7, 0.35, 39.19], [3.3, 9.67, 38.48], [0.38, 9.02, 38.39], [4.45, 2.9, 37.65], [1.71, 0.38, 37.62], [5.25, 1.2, 37.39], [2.52, 2.25, 37.19], [4.31, 8.73, 35.91], [1.59, 9.78, 35.71], [5.12, 0.33, 35.48], [2.38, 2.94, 35.45], [0.98, 1.96, 34.71], [3.54, 1.31, 34.62], [2.14, 0.33, 33.88], [4.88, 2.95, 33.85], [2.93, 8.9, 33.62], [0.21, 9.95, 33.42], [2.0, 1.02, 32.14], [4.75, 2.07, 31.94], [2.81, 2.9, 31.71], [0.07, 0.37, 31.68], [4.14, 9.62, 30.98], [1.22, 9.06, 30.88], [5.29, 2.94, 30.16], [2.55, 0.34, 30.17], [0.59, 1.24, 29.88], [3.34, 2.21, 29.78], [5.13, 8.77, 28.43], [2.45, 9.73, 28.34], [0.44, 0.39, 28.05], [3.19, 2.86, 28.05], [1.78, 1.9, 27.33], [4.31, 1.36, 27.26], [2.87, 0.29, 26.48], [0.3, 3.0, 26.55], [3.53, 8.8, 26.2], [1.0, 10.11, 26.14]], "relaxed_positions_A": [[2.54, 5.03, 7.45], [1.08, 2.45, 7.46], [2.56, 10.17, 7.45], [1.09, 7.61, 7.48], [2.76, 3.22, 7.31], [0.88, 0.65, 7.2], [2.71, 8.36, 7.25], [0.9, 5.85, 7.24], [5.45, 0.0, 8.77], [3.67, 7.72, 8.78], [5.46, 5.15, 8.77], [3.66, 2.59, 8.8], [0.04, 8.32, 8.83], [3.65, 5.78, 8.81], [5.44, 3.2, 8.82], [3.65, 0.69, 8.81], [2.73, 5.14, 10.42], [0.92, 2.58, 10.42], [2.74, 0.01, 10.42], [0.92, 7.72, 10.42], [2.78, 3.17, 10.41], [0.9, 0.63, 10.39], [2.71, 8.34, 10.4], [0.91, 5.81, 10.39], [5.48, 10.27, 11.98], [3.65, 7.72, 11.98], [0.01, 5.16, 11.98], [3.65, 2.59, 11.98], [0.04, 8.31, 11.98], [3.65, 5.77, 11.98], [5.44, 3.21, 11.98], [3.66, 0.69, 11.98], [2.74, 5.14, 13.56], [0.91, 2.58, 13.56], [2.75, 0.02, 13.56], [0.92, 7.72, 13.56], [2.78, 3.17, 13.56], [0.91, 0.64, 13.56], [2.7, 8.34, 13.56], [0.92, 5.83, 13.56], [5.48, 10.27, 15.14], [3.65, 7.72, 15.14], [0.01, 5.16, 15.14], [3.65, 2.59, 15.14], [0.04, 8.31, 15.14], [3.65, 5.77, 15.14], [5.44, 3.21, 15.14], [3.66, 0.69, 15.14], [2.74, 5.14, 16.72], [0.91, 2.58, 16.72], [2.75, 0.02, 16.72], [0.92, 7.72, 16.72], [2.78, 3.17, 16.72], [0.91, 0.64, 16.72], [2.7, 8.34, 16.72], [0.92, 5.83, 16.72], [5.48, 10.27, 18.3], [3.65, 7.72, 18.3], [0.01, 5.16, 18.3], [3.65, 2.59, 18.3], [0.04, 8.31, 18.3], [3.65, 5.77, 18.3], [5.44, 3.21, 18.3], [3.66, 0.69, 18.3], [2.74, 5.14, 19.89], [0.92, 2.58, 19.87], [2.74, 0.03, 19.89], [0.92, 7.72, 19.86], [2.77, 3.18, 19.88], [0.91, 0.64, 19.87], [2.7, 8.35, 19.88], [0.92, 5.83, 19.87], [5.47, 10.27, 21.44], [3.66, 7.73, 21.45], [-0.0, 5.16, 21.44], [3.66, 2.6, 21.45], [0.03, 8.32, 21.41], [3.64, 5.79, 21.47], [5.44, 3.21, 21.42], [3.65, 0.7, 21.47], [2.71, 5.15, 23.06], [0.92, 2.58, 23.0], [2.72, 0.05, 23.06], [0.91, 7.72, 22.99], [2.77, 3.21, 23.02], [0.9, 0.65, 23.02], [2.68, 8.38, 23.02], [0.9, 5.83, 23.02], [5.41, 10.25, 24.53], [3.68, 7.76, 24.53], [5.42, 5.11, 24.52], [3.69, 2.66, 24.57], [-0.01, 8.32, 24.44], [3.59, 5.84, 24.66], [5.43, 3.18, 24.49], [3.6, 0.77, 24.66], [3.4, 3.64, 43.35], [0.74, 4.54, 43.25], [4.35, 5.34, 42.94], [1.76, 8.26, 42.83], [0.2, 6.96, 42.38], [2.77, 6.45, 42.24], [1.29, 5.6, 41.52], [4.17, 7.99, 41.5], [2.02, 3.79, 41.12], [4.83, 4.76, 41.03], [1.18, 6.2, 39.77], [3.93, 7.18, 39.62], [1.99, 8.05, 39.31], [4.7, 5.47, 39.34], [3.3, 4.52, 38.63], [0.38, 3.87, 38.54], [4.45, 8.03, 37.8], [1.71, 5.5, 37.77], [5.25, 6.32, 37.54], [2.52, 7.37, 37.34], [4.31, 3.58, 36.06], [1.59, 4.63, 35.86], [5.12, 5.45, 35.63], [2.38, 8.07, 35.6], [0.98, 7.09, 34.86], [3.54, 6.44, 34.77], [2.14, 5.46, 34.03], [4.88, 8.07, 34.0], [2.93, 3.76, 33.77], [0.21, 4.81, 33.57], [2.0, 6.15, 32.29], [4.75, 7.2, 32.09], [2.81, 8.02, 31.86], [0.07, 5.5, 31.83], [4.16, 4.48, 31.08], [1.2, 3.92, 30.98], [5.28, 8.07, 30.26], [2.57, 5.46, 30.19], [0.58, 6.37, 30.0], [3.37, 7.35, 29.83], [5.15, 3.59, 28.46], [2.5, 4.56, 28.32], [0.39, 5.52, 28.13], [3.24, 8.0, 28.08], [1.81, 7.02, 27.38], [4.28, 6.46, 27.25], [2.84, 5.41, 26.49], [0.37, 8.09, 26.47], [3.36, 3.58, 26.11], [1.0, 5.07, 26.08], [3.4, 8.78, 43.35], [0.74, 9.68, 43.25], [4.35, 0.2, 42.94], [1.76, 3.12, 42.83], [0.2, 1.82, 42.38], [2.77, 1.32, 42.24], [1.29, 0.46, 41.52], [4.17, 2.85, 41.5], [2.02, 8.92, 41.12], [4.83, 9.9, 41.03], [1.18, 1.07, 39.77], [3.93, 2.04, 39.62], [1.99, 2.91, 39.31], [4.7, 0.34, 39.34], [3.3, 9.66, 38.63], [0.38, 9.0, 38.54], [4.45, 2.89, 37.8], [1.71, 0.37, 37.77], [5.24, 1.19, 37.54], [2.52, 2.24, 37.34], [4.31, 8.72, 36.06], [1.59, 9.77, 35.86], [5.12, 0.32, 35.63], [2.38, 2.93, 35.6], [0.98, 1.95, 34.86], [3.54, 1.3, 34.77], [2.14, 0.32, 34.03], [4.88, 2.93, 34.0], [2.93, 8.89, 33.77], [0.21, 9.94, 33.57], [2.0, 1.01, 32.29], [4.75, 2.06, 32.09], [2.81, 2.89, 31.86], [0.07, 0.36, 31.83], [4.16, 9.62, 31.08], [1.2, 9.06, 30.99], [5.28, 2.93, 30.25], [2.57, 0.33, 30.2], [0.57, 1.24, 30.0], [3.37, 2.22, 29.82], [5.15, 8.72, 28.48], [2.48, 9.7, 28.34], [0.4, 0.37, 28.13], [3.25, 2.84, 28.06], [1.81, 1.86, 27.42], [4.29, 1.32, 27.26], [2.86, 0.28, 26.48], [0.42, 2.96, 26.49], [3.46, 8.77, 26.18], [1.02, 10.19, 26.07]], "largest_force_eV_per_A": 0.041}, "run_times": ["structure search with the learned potential PET-MAD and D3 (196 atoms): 554 s on 16 vCPUs (AMD EPYC).", "r²SCAN+rVV10 potentials and edges of a bulk crystal in our DFT code, 2 runs (8 to 10 atoms): 8 to 14 s each on 16 vCPUs (AMD EPYC, Intel Xeon).", "HSE06 band edges of a bulk crystal in our DFT code, 2 runs (8 to 10 atoms): 14 to 20 s each on 16 vCPUs (AMD EPYC, Intel Xeon).", "r²SCAN+rVV10 relaxation of a slab in our DFT code, 3 runs (96 to 196 atoms): 90 to 1,537 s each on 16 vCPUs (AMD EPYC, Intel Xeon).", "r²SCAN+rVV10 single point of a slab in our DFT code, 3 runs (96 to 196 atoms): 33 to 448 s each on 16 vCPUs (AMD EPYC, Intel Xeon)."]}